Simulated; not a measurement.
{"formula": "LaCoPN", "space_group": "P4/nmm", "property": "plasma frequency and Fermi velocity", "method": {"name": "r²SCAN", "program": "The DFT code and BoltzTraP2 26.3.1", "known_error": "In our tests on 28 metals, its plasma frequencies missed the measured ones by 13% in the median and were mostly too high, most of all in the magnets Fe and FeSn, at 1.7 and 2.6 times the measured."}, "notes": ["BoltzTraP2 interpolated the bands from 175 irreducible k-points. The sums over the Fermi surface are at 300 K, without spin–orbit coupling. The plasma frequency is Drude's, unscreened. All electrons are taken to have one mean free path λ, which isn't calculated. Correlations that make electrons heavier are left out.", "These are the figures of the magnetic order that is given, and can change much with that order.", "The remaining notes are on the crystal's structure and ground state.", "r²SCAN can give a metal moments that are too large, or that the real one lacks, and can choose the wrong order."], "caution": "The crystal's structure or ground state is in some doubt; see the notes after the results.", "structure": {"origin_choice": 2, "cell": {"a": 3.798, "c": 8.029}, "sites": [["La", "2c", 0.25, 0.25, 0.3295], ["Co", "2a", 0.75, 0.25, 0], ["P", "2c", 0.25, 0.25, 0.8581], ["N", "2c", 0.25, 0.25, 0.6432]], "relaxed_in": "r²SCAN", "starting_structure": "a guess, made by putting other elements into another crystal's structure, and relaxing or resizing it with learned potentials"}, "values": {"plasma_frequency_eV": 3.55, "rms_fermi_velocity_1e5_m_per_s": 4.32, "resistivity_times_mean_free_path_1e-16_ohm_m2": 17.3, "lowest_plasma_frequency_eV": 2.94, "highest_plasma_frequency_eV": 3.82, "resistivity_times_mean_free_path_along_best_axis_1e-16_ohm_m2": 14.9, "resistivity_times_mean_free_path_along_worst_axis_1e-16_ohm_m2": 25.0, "spin_polarisation_of_current_percent": 24}, "ground_state": {"method": "r²SCAN", "program": "dft", "energy_above_hull_meV_per_atom": 0, "magnetic_order": "ferromagnetic", "kind_of_order_is_decided_in_this_method": false}, "notes_on_the_results": {"notes": ["The plasma frequency is 3.82 eV in the ab plane and 2.94 along c, with a root mean square of 3.55.", "The resistivity times λ is 14.9 × 10⁻¹⁶ Ω m² in the ab plane and 25.0 along c, with a harmonic mean of 17.3.", "The mean plasma frequency is 2.79 eV for the majority spin and 2.19 eV for the minority spin, which add in squares. In these sums the two spins have 0.23 and 0.15 states per eV and atom, with root-mean-square velocities of 4.37 and 4.23 × 10⁵ m/s. With one relaxation time, the current's spin polarisation is 24%, in favour of the majority spin.", "The remaining notes are on the crystal's structure and ground state.", "The magnetic order is undecided, since the lowest states are too close to rank with confidence."]}, "run_times": {"this_property": ["r²SCAN single point with band energies, 3 runs (8 atoms, 800 k-points, spin-polarised): from 14 s (bands at 72 k-points) to 22 s (bands at 320 k-points) on 16 vCPUs (AMD EPYC), summing to 54 s.", "BoltzTraP2, band interpolation and Boltzmann transport, 2 runs (8 atoms, 7 bands): 4 s (72 irreducible k-points) and 4 s (175 irreducible k-points) on 4 vCPUs (Intel Xeon).", "Together these used 15 vCPU-minutes."]}}